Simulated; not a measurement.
{"material": "Pmmm KAuO₂(011) on P6₃/m Ba₄Ta₂O₉(10-12)", "family": "junctions of semiconductors and insulators", "design": {"substrate": "Ba4Ta2O9", "film": "KAuO2", "fit": 1}, "method": "One abrupt interface between two stoichiometric slabs in vacuum, at 0 K, with the film strained to the substrate. Indices are on the axes of each space group's standard setting. Each crystal was relaxed beforehand in r²SCAN+rVV10 in VASP. The learned potential PET-MAD ranked its faces and endings, and with D3 chose the arrangement, and but for magnetic metals and some other magnets set the film's thinning and inner displacements and each slab's far face, which DFT holds as they are. r²SCAN+rVV10 in our DFT code (PAW, 480 eV, dipole correction) relaxed up to 6 Å on each side of the interface, and the same atoms of each slab alone, for up to three pairs of endings. The values are those of the pair with the highest work of separation less the cost of its two cuts, which is the potential's less what the bare slabs gain in DFT. Band edges are those of the unstrained bulk crystals in HSE06, plus any spin–orbit shift from r²SCAN in VASP, lined up by the atoms' potentials in each slab's middle, and followed to the interface along any field there.", "check_against_measurements": {"summary": "The valence offsets were compared with published measurements on 103 pairs, whatever face was measured, and the conduction offsets on 40, many of them derived from measured gaps. They were 0.91 and 0.93 eV off (root mean square). Half of the valence offsets were within 0.38 eV, but 19 missed by over 1 eV, and the worst by 3.9 eV. Sorted afterwards, those with a face that is said to be made neutral by a partly filled plane, or with a warning of a field, did no better than predicting no change, and those with a gap of over 6 eV were about 1.2 eV off. The work and the dipole are unchecked. About a fifth of the library was added after this comparison: most of its magnets, ordered alloys and semimetals, every crystal of over 24 atoms, and those with Pr, Nd or a noble gas.", "properties": {"valence offset": {"bar": "missed, with a mean error in a change of 0.92 eV, against a bar of 0.35 and 1.76 for predicting no change", "least_change_taken_as_resolved": "0.95 eV"}, "conduction offset": {"bar": "missed, with a mean error in a change of 0.70 eV, against a bar of 0.35 and 1.42 for predicting no change", "least_change_taken_as_resolved": "0.95 eV"}}}, "warnings": ["Only those faces of Ba₄Ta₂O₉ that have small cells were tried, so it may have one of lower energy.", "Nothing tests how far the two crystals would react in time, or whether this interface could be grown. Other faces, endings or oxygen contents can give very different values."], "caution": "Some of these results are doubtful; see the notes after them.", "substrate": {"formula": "Ba4Ta2O9", "space_group": "P6_3/m", "lattice_lengths_A": [6.069, 6.069, 16.417], "face": "(10-12)", "cells_in_the_ending": 1, "outer_planes_before_relaxing": "O, BaO at 0.7 Å, BaO₂ at 1.1 Å, Ta at 1.4 Å (the cut goes through a plane of Ba₃O₃, and leaves it partly filled, with BaO)", "on_the_relaxed_bare_face": "each element's outermost atom lies at a depth of 0.0 Å for O, 0.4 Å for Ba and 1.0 Å for Ta", "hse06_gap_eV": 5.6, "r2scan_rvv10_gap_without_spin_orbit_coupling_eV": 4.56, "spin_orbit_coupling_included": true, "bare_ionisation_energy_eV": 5.71, "bare_electron_affinity_eV": 0.11}, "film": {"formula": "KAuO2", "space_group": "Pmmm", "lattice_lengths_A": [3.025, 3.519, 5.806], "face": "(011)", "cells_in_the_ending": 1, "outer_planes_before_relaxing": "O, KAu at 0.7 Å, O at 1.4 Å", "on_the_relaxed_bare_face": "each element's outermost atom lies at a depth of 0.0 Å for O, 0.6 Å for Au and 0.7 Å for K", "note": "The lattice lengths are the unstrained crystal's, and the bare levels the strained film's.", "hse06_gap_eV": 2.9, "r2scan_rvv10_gap_without_spin_orbit_coupling_eV": 1.52, "spin_orbit_coupling_included": true, "bare_ionisation_energy_eV": 6.2, "bare_electron_affinity_eV": 3.3}, "fit": "6 cells of KAuO₂(011) on 1 of Ba₄Ta₂O₉(10-12), with [100] along [1-210], in 118.3 Å² and 342 atoms; the film is strained by +0.3% and −4.3% in the plane and +2.8% along its normal", "values": {"valence_offset_eV": 0.12, "conduction_offset_eV": -2.58, "work_of_separation_J_per_m2": 0.6, "shortest_distance_across_A": 2.57, "interface_dipole_eV": 0.61, "alignment": "between types I and II, as the two valence edges are nearly level"}, "standard_errors": {}, "definitions": {"valence_offset_eV": "The film's valence edge less the substrate's.", "conduction_offset_eV": "The film's conduction edge less the substrate's.", "work_of_separation_J_per_m2": "The energy to part the interface into two relaxed slabs, with the film still strained.", "shortest_distance_across_A": "The shortest distance between an atom of the substrate and one of the film.", "interface_dipole_eV": "How far joining raises the film's levels against the substrate's, from where a common vacuum level puts them."}, "search": ["the learned potential PET-MAD, with D3's dispersion, relaxed 32 placings, and has a work of separation of 0.68 J/m² for this one", "Ba₄Ta₂O₉ ends, before relaxing and in one cell of its face, in O, BaO at 0.7 Å, BaO₂ at 1.1 Å, Ta at 1.4 Å (the cut goes through a plane of Ba₃O₃, and leaves it partly filled, with BaO)", "KAuO₂ ends, before relaxing and in one cell of its face, in O, KAu at 0.7 Å, O at 1.4 Å"], "other_endings": [], "bonding": "shortest distance across 2.57 Å (K–O, the film's atom first); contacts within 1.17 times their covalent radii and 0.7 Å of both atoms' shortest: K–O 5.1 per nm² at 2.57–3.06 Å, O–Ba 5.1 per nm² at 2.82–3.19 Å, Au–Ba 1.7 per nm² at 3.12–3.25 Å, K–Ta 0.8 per nm² at 3.37 Å", "structure": {"cell_A": [[6.069, 0.0, 0.0], [0.0, 19.495, 0.0], [0.0, 0.0, 60.48]], "symbols": "O O Ba O O Ba Ta O O O Ba O O Ta Ba Ba Ta O O Ba O O O O Ta Ba O O O Ba Ba O O O Ba Ta O O O O Ba O O Ta Ba Ba Ta O O Ba O O O O Ta Ba O O O Ba Ba O O O Ba Ta O O O O Ba O O Ta Ba Ba Ta O O Ba O O O O Ta Ba O O O Ba Ba O O O Ba Ta O O O O Ba O O Ta Ba Ba Ta O O Ba O O O O Ta Ba O O O Ba Ba O O O Ba Ta O O O O Ba O O Ta Ba Ba Ta O O Ba O O O Ta Ba O O Ba O O O K Au O O K Au O O K Au O O K Au O O K Au O O K Au O O K Au O O K Au O O K Au O O K Au O O K Au O O K Au O O K Au O O K Au O O K Au O O K Au O O K Au O O K Au O O K Au O O K Au O O K Au O O K Au O O K Au O O K Au O O K Au O O K Au O O K Au O O K Au O O K Au O O K Au O O K Au O O K Au O O K Au O O K Au O O K Au O O K Au O O K Au O O K Au O O K Au O O K Au O O K Au O O K Au O O K Au O O K Au O O K Au O O K Au O O K Au O O K Au O", "substrate_atoms": 150, "positions_from_the_learned_potential_A": [[4.5, 13.93, 6.71], [1.43, 13.9, 6.95], [5.96, 11.85, 7.08], [3.03, 11.54, 7.42], [2.52, 4.77, 7.32], [0.05, 4.12, 7.59], [3.05, 13.55, 7.78], [3.1, 15.15, 8.91], [4.85, 10.04, 8.98], [4.56, 12.77, 9.19], [6.07, 14.87, 8.87], [4.73, 5.74, 9.01], [4.27, 3.0, 9.12], [3.06, 4.82, 9.08], [0.12, 7.96, 9.08], [3.03, 17.58, 9.22], [3.23, 10.99, 9.35], [1.83, 12.61, 9.45], [1.95, 9.63, 9.68], [0.11, 0.89, 9.96], [1.55, 3.26, 9.44], [1.85, 6.12, 9.74], [2.66, 0.63, 9.8], [0.98, 17.02, 10.44], [3.06, 2.31, 10.65], [0.12, 11.46, 11.01], [3.6, 11.31, 11.21], [3.34, 4.32, 11.21], [4.39, 17.19, 11.23], [0.03, 4.68, 11.41], [3.09, 14.11, 11.39], [4.57, 1.75, 11.64], [5.83, 14.66, 11.59], [5.71, 7.68, 11.66], [3.02, 7.46, 11.68], [6.04, 16.65, 12.03], [1.68, 2.21, 11.97], [0.42, 18.24, 12.99], [1.21, 12.79, 13.12], [1.46, 15.67, 13.29], [3.03, 17.97, 13.29], [1.63, 8.8, 13.47], [1.17, 6.05, 13.49], [0.0, 7.84, 13.53], [3.03, 10.99, 13.6], [0.0, 1.24, 13.6], [6.07, 14.14, 13.66], [4.9, 15.94, 13.71], [4.44, 13.18, 13.73], [3.03, 4.02, 13.9], [4.61, 6.32, 13.91], [4.85, 9.19, 14.07], [5.65, 3.74, 14.21], [4.25, 0.06, 15.04], [0.0, 5.34, 15.14], [3.03, 14.71, 15.38], [0.42, 14.32, 15.5], [0.29, 7.41, 15.61], [1.4, 0.45, 15.64], [3.03, 7.53, 15.81], [-0.0, 17.28, 15.81], [1.63, 4.88, 15.98], [2.74, 17.41, 16.01], [2.62, 10.5, 16.12], [6.07, 10.11, 16.24], [3.03, 19.48, 16.49], [4.85, 5.26, 16.59], [3.45, 1.58, 17.41], [4.25, 15.63, 17.55], [4.49, 18.5, 17.71], [0.0, 1.31, 17.72], [4.66, 11.64, 17.89], [4.2, 8.88, 17.91], [3.03, 10.68, 17.96], [-0.0, 13.83, 18.02], [3.03, 4.08, 18.02], [3.03, 16.98, 18.09], [1.87, 18.77, 18.14], [1.4, 16.02, 18.15], [6.07, 6.85, 18.33], [1.58, 9.15, 18.33], [1.82, 12.02, 18.5], [2.62, 6.58, 18.64], [1.21, 2.89, 19.46], [3.03, 8.17, 19.56], [0.0, 17.54, 19.8], [3.45, 17.15, 19.93], [3.32, 10.24, 20.04], [4.44, 3.28, 20.07], [-0.0, 10.37, 20.24], [3.03, 0.62, 20.24], [4.66, 7.71, 20.41], [5.78, 0.75, 20.44], [5.65, 13.34, 20.55], [3.03, 12.94, 20.67], [6.07, 2.82, 20.91], [1.82, 8.1, 21.01], [0.42, 4.41, 21.84], [1.21, 18.46, 21.98], [1.46, 1.84, 22.14], [3.03, 4.14, 22.15], [1.63, 14.47, 22.32], [1.17, 11.71, 22.34], [0.0, 13.51, 22.39], [3.03, 16.66, 22.45], [-0.0, 6.91, 22.45], [6.07, 0.32, 22.51], [4.9, 2.11, 22.56], [4.44, 18.85, 22.58], [3.03, 9.69, 22.76], [4.61, 11.99, 22.76], [4.85, 14.86, 22.93], [5.65, 9.41, 23.06], [4.11, 6.1, 23.84], [0.02, 11.03, 24.04], [3.01, 0.79, 24.27], [0.38, 0.42, 24.36], [0.26, 13.0, 24.47], [1.3, 6.45, 24.6], [2.99, 13.54, 24.69], [6.05, 3.65, 24.63], [1.6, 10.36, 24.87], [2.67, 3.92, 24.73], [2.54, 16.32, 24.82], [5.96, 16.24, 24.99], [2.98, 5.94, 25.38], [5.02, 10.65, 25.58], [3.42, 7.65, 26.17], [4.24, 2.08, 26.0], [4.51, 4.92, 26.43], [5.91, 7.97, 25.87], [4.26, 17.96, 26.42], [4.28, 15.03, 26.63], [2.85, 16.74, 26.66], [5.93, 0.41, 26.92], [2.98, 10.11, 27.11], [3.08, 3.36, 26.85], [2.0, 5.14, 27.0], [1.37, 2.48, 26.92], [5.97, 12.8, 27.29], [1.49, 14.96, 26.86], [1.28, 17.76, 26.91], [2.94, 12.61, 27.16], [2.93, 14.21, 28.24], [0.0, 4.3, 28.4], [3.77, 3.08, 28.54], [3.05, 16.22, 28.56], [5.93, 16.16, 28.68], [4.49, 13.85, 29.26], [1.52, 13.84, 29.4], [4.59, 14.38, 53.77], [3.08, 18.85, 53.06], [3.07, 15.54, 53.17], [4.59, 16.71, 52.54], [4.59, 19.19, 50.76], [3.07, 17.02, 50.07], [3.07, 13.77, 50.0], [4.59, 14.86, 49.26], [4.59, 17.53, 47.78], [3.07, 15.32, 46.97], [3.07, 18.57, 46.97], [4.59, 13.11, 46.16], [4.59, 15.78, 44.69], [3.07, 13.57, 43.88], [3.07, 16.82, 43.88], [4.59, 17.86, 43.07], [4.59, 14.04, 41.59], [3.07, 18.32, 40.78], [3.07, 15.08, 40.78], [4.59, 16.12, 39.97], [4.59, 18.79, 38.5], [3.07, 16.58, 37.69], [3.07, 13.33, 37.69], [4.59, 14.37, 36.88], [4.59, 17.02, 35.4], [3.08, 14.82, 34.64], [3.08, 18.11, 34.66], [4.59, 19.2, 33.91], [4.59, 15.27, 32.4], [3.04, 13.09, 31.45], [3.08, 16.4, 31.67], [4.65, 17.5, 31.0], [4.59, 1.38, 53.77], [3.08, 5.85, 53.06], [3.07, 2.54, 53.17], [4.59, 3.71, 52.54], [4.59, 6.19, 50.76], [3.07, 4.02, 50.07], [3.07, 0.77, 50.0], [4.59, 1.86, 49.26], [4.59, 4.53, 47.78], [3.07, 2.32, 46.97], [3.07, 5.57, 46.97], [4.59, 0.11, 46.16], [4.59, 2.79, 44.69], [3.07, 0.58, 43.88], [3.07, 3.83, 43.88], [4.59, 4.87, 43.07], [4.59, 1.04, 41.59], [3.07, 5.33, 40.78], [3.07, 2.08, 40.78], [4.59, 3.12, 39.97], [4.59, 5.79, 38.5], [3.07, 3.58, 37.69], [3.07, 0.33, 37.69], [4.59, 1.37, 36.88], [4.6, 4.08, 35.37], [3.08, 1.87, 34.57], [3.08, 5.17, 34.63], [4.59, 6.28, 33.89], [4.63, 2.28, 32.2], [3.12, 0.1, 31.38], [3.14, 3.43, 31.47], [4.69, 4.63, 30.99], [4.59, 7.88, 53.77], [3.08, 12.35, 53.06], [3.07, 9.04, 53.17], [4.59, 10.21, 52.54], [4.59, 12.69, 50.76], [3.07, 10.52, 50.07], [3.07, 7.27, 50.0], [4.59, 8.36, 49.26], [4.59, 11.03, 47.78], [3.07, 8.82, 46.97], [3.07, 12.07, 46.97], [4.59, 6.61, 46.16], [4.59, 9.29, 44.69], [3.07, 7.07, 43.88], [3.07, 10.32, 43.88], [4.59, 11.36, 43.07], [4.59, 7.54, 41.59], [3.07, 11.83, 40.78], [3.07, 8.58, 40.78], [4.59, 9.62, 39.97], [4.59, 12.29, 38.5], [3.07, 10.08, 37.69], [3.07, 6.83, 37.69], [4.59, 7.87, 36.88], [4.58, 10.53, 35.34], [3.07, 8.41, 34.52], [3.06, 11.58, 34.53], [4.58, 12.58, 33.68], [4.55, 8.85, 31.63], [3.07, 6.59, 31.48], [3.04, 9.65, 30.55], [4.57, 10.33, 29.42], [1.56, 14.38, 53.77], [0.04, 18.85, 53.06], [0.04, 15.54, 53.17], [1.56, 16.71, 52.54], [1.55, 19.19, 50.76], [0.04, 17.02, 50.07], [0.04, 13.77, 50.0], [1.55, 14.86, 49.26], [1.55, 17.53, 47.78], [0.04, 15.32, 46.97], [0.04, 18.57, 46.97], [1.55, 13.11, 46.16], [1.55, 15.78, 44.69], [0.04, 13.57, 43.88], [0.04, 16.82, 43.88], [1.55, 17.86, 43.07], [1.55, 14.04, 41.59], [0.04, 18.32, 40.78], [0.04, 15.08, 40.78], [1.55, 16.12, 39.97], [1.55, 18.79, 38.5], [0.04, 16.58, 37.69], [0.04, 13.33, 37.69], [1.55, 14.37, 36.88], [1.56, 17.03, 35.42], [0.04, 14.78, 34.65], [0.04, 18.11, 34.67], [1.56, 19.21, 33.93], [1.58, 15.29, 32.43], [6.06, 13.11, 31.32], [0.05, 16.42, 31.82], [1.53, 17.52, 31.03], [1.56, 1.38, 53.77], [0.04, 5.85, 53.06], [0.04, 2.54, 53.17], [1.56, 3.71, 52.54], [1.55, 6.19, 50.76], [0.04, 4.02, 50.07], [0.04, 0.77, 50.0], [1.55, 1.86, 49.26], [1.55, 4.53, 47.78], [0.04, 2.32, 46.97], [0.04, 5.57, 46.97], [1.55, 0.11, 46.16], [1.55, 2.79, 44.69], [0.04, 0.58, 43.88], [0.04, 3.83, 43.88], [1.55, 4.87, 43.07], [1.55, 1.04, 41.59], [0.04, 5.33, 40.78], [0.04, 2.08, 40.78], [1.55, 3.12, 39.97], [1.55, 5.79, 38.5], [0.04, 3.58, 37.69], [0.04, 0.33, 37.69], [1.55, 1.37, 36.88], [1.56, 4.06, 35.34], [0.04, 1.88, 34.69], [0.04, 5.17, 34.63], [1.56, 6.26, 33.86], [1.64, 2.23, 32.08], [0.07, 0.11, 31.82], [0.1, 3.42, 31.59], [1.57, 4.55, 30.84], [1.56, 7.88, 53.77], [0.04, 12.35, 53.06], [0.04, 9.04, 53.17], [1.56, 10.21, 52.54], [1.55, 12.69, 50.76], [0.04, 10.52, 50.07], [0.04, 7.27, 50.0], [1.55, 8.36, 49.26], [1.55, 11.03, 47.78], [0.04, 8.82, 46.97], [0.04, 12.07, 46.97], [1.55, 6.61, 46.16], [1.55, 9.29, 44.69], [0.04, 7.07, 43.88], [0.04, 10.32, 43.88], [1.55, 11.36, 43.07], [1.55, 7.54, 41.59], [0.04, 11.83, 40.78], [0.04, 8.58, 40.78], [1.55, 9.62, 39.97], [1.55, 12.29, 38.5], [0.04, 10.08, 37.69], [0.04, 6.83, 37.69], [1.55, 7.87, 36.88], [1.55, 10.53, 35.34], [0.04, 8.4, 34.71], [0.03, 11.57, 34.52], [1.54, 12.59, 33.68], [1.53, 8.86, 31.63], [0.05, 6.67, 31.77], [0.0, 9.62, 30.54], [1.51, 10.33, 29.43]], "relaxed_positions_A": [[4.5, 13.93, 6.71], [1.43, 13.9, 6.95], [5.96, 11.85, 7.08], [3.03, 11.54, 7.42], [2.52, 4.77, 7.32], [0.05, 4.12, 7.59], [3.05, 13.55, 7.78], [3.1, 15.15, 8.91], [4.85, 10.04, 8.98], [4.56, 12.77, 9.19], [6.07, 14.87, 8.87], [4.73, 5.74, 9.01], [4.27, 3.0, 9.12], [3.06, 4.82, 9.08], [0.12, 7.96, 9.08], [3.03, 17.58, 9.22], [3.23, 10.99, 9.35], [1.83, 12.61, 9.45], [1.95, 9.63, 9.68], [0.11, 0.89, 9.96], [1.55, 3.26, 9.44], [1.85, 6.12, 9.74], [2.66, 0.63, 9.8], [0.98, 17.02, 10.44], [3.06, 2.31, 10.65], [0.12, 11.46, 11.01], [3.6, 11.31, 11.21], [3.34, 4.32, 11.21], [4.39, 17.19, 11.23], [0.03, 4.68, 11.41], [3.09, 14.11, 11.39], [4.57, 1.75, 11.64], [5.83, 14.66, 11.59], [5.71, 7.68, 11.66], [3.02, 7.46, 11.68], [6.04, 16.65, 12.03], [1.68, 2.21, 11.97], [0.42, 18.24, 12.99], [1.21, 12.79, 13.12], [1.46, 15.67, 13.29], [3.03, 17.97, 13.29], [1.63, 8.8, 13.47], [1.17, 6.05, 13.49], [0.0, 7.84, 13.53], [3.03, 10.99, 13.6], [0.0, 1.24, 13.6], [6.07, 14.14, 13.66], [4.9, 15.94, 13.71], [4.44, 13.18, 13.73], [3.03, 4.02, 13.9], [4.61, 6.32, 13.91], [4.85, 9.19, 14.07], [5.65, 3.74, 14.21], [4.25, 0.06, 15.04], [0.0, 5.34, 15.14], [3.03, 14.71, 15.38], [0.42, 14.32, 15.5], [0.29, 7.41, 15.61], [1.4, 0.45, 15.64], [3.03, 7.53, 15.81], [0.0, 17.28, 15.81], [1.63, 4.88, 15.98], [2.74, 17.41, 16.01], [2.62, 10.5, 16.12], [6.07, 10.11, 16.24], [3.03, 19.48, 16.49], [4.85, 5.26, 16.59], [3.45, 1.58, 17.41], [4.25, 15.63, 17.55], [4.49, 18.5, 17.71], [0.0, 1.31, 17.72], [4.66, 11.64, 17.89], [4.2, 8.88, 17.91], [3.03, 10.68, 17.96], [0.0, 13.83, 18.02], [3.03, 4.08, 18.02], [3.03, 16.98, 18.09], [1.87, 18.77, 18.14], [1.4, 16.02, 18.15], [6.07, 6.85, 18.33], [1.58, 9.15, 18.33], [1.82, 12.02, 18.5], [2.62, 6.58, 18.64], [1.21, 2.89, 19.46], [3.03, 8.17, 19.56], [0.0, 17.54, 19.8], [3.45, 17.15, 19.93], [3.32, 10.24, 20.04], [4.44, 3.28, 20.07], [0.0, 10.37, 20.24], [3.03, 0.62, 20.24], [4.66, 7.71, 20.41], [5.78, 0.75, 20.44], [5.65, 13.34, 20.55], [3.03, 12.94, 20.67], [6.07, 2.82, 20.91], [1.82, 8.1, 21.01], [0.42, 4.41, 21.84], [1.21, 18.46, 21.98], [1.46, 1.84, 22.14], [3.03, 4.14, 22.15], [1.63, 14.47, 22.32], [1.17, 11.71, 22.34], [0.0, 13.51, 22.39], [3.03, 16.66, 22.45], [0.0, 6.91, 22.45], [6.07, 0.32, 22.51], [4.9, 2.11, 22.56], [4.44, 18.85, 22.58], [3.03, 9.69, 22.76], [4.61, 11.99, 22.76], [4.85, 14.86, 22.93], [5.65, 9.41, 23.06], [4.3, 6.23, 24.13], [0.02, 11.02, 24.03], [2.96, 0.66, 24.22], [0.36, 0.37, 24.37], [0.26, 13.01, 24.47], [1.37, 6.44, 24.62], [3.02, 13.47, 24.61], [6.1, 3.64, 24.57], [1.59, 10.38, 24.88], [2.71, 3.97, 24.75], [2.53, 16.79, 24.84], [5.96, 16.34, 24.92], [2.97, 5.92, 25.5], [4.97, 10.69, 25.56], [3.35, 7.59, 26.39], [4.29, 2.04, 25.74], [4.61, 4.79, 26.5], [5.78, 7.94, 25.77], [4.49, 17.84, 26.72], [4.23, 15.01, 26.56], [2.87, 16.82, 26.71], [5.89, 0.52, 26.94], [2.95, 10.13, 27.16], [3.26, 3.24, 26.81], [2.16, 5.02, 27.1], [1.54, 2.39, 26.96], [5.98, 12.85, 27.19], [1.5, 15.17, 26.78], [1.55, 18.06, 27.24], [2.74, 12.64, 27.07], [2.92, 14.23, 28.18], [0.14, 4.23, 28.41], [4.13, 2.62, 28.35], [3.11, 16.19, 28.6], [5.9, 16.22, 28.62], [4.43, 13.76, 29.19], [1.46, 13.92, 29.3], [4.59, 14.41, 53.7], [3.07, 18.88, 52.98], [3.07, 15.57, 53.09], [4.58, 16.74, 52.46], [4.58, 19.22, 50.68], [3.07, 17.05, 50.0], [3.07, 13.8, 49.92], [4.58, 14.89, 49.18], [4.58, 17.56, 47.71], [3.06, 15.35, 46.9], [3.07, 18.6, 46.9], [4.58, 13.14, 46.09], [4.58, 15.82, 44.61], [3.06, 13.6, 43.8], [3.07, 16.85, 43.8], [4.58, 17.89, 42.99], [4.58, 14.07, 41.52], [3.06, 18.36, 40.71], [3.07, 15.11, 40.71], [4.58, 16.15, 39.9], [4.58, 18.82, 38.42], [3.06, 16.61, 37.61], [3.07, 13.36, 37.61], [4.58, 14.4, 36.8], [4.57, 17.04, 35.37], [3.07, 14.91, 34.55], [3.06, 18.15, 34.64], [4.6, 19.24, 33.94], [4.58, 15.46, 32.32], [2.98, 13.29, 31.42], [3.08, 16.61, 31.6], [4.64, 17.66, 30.84], [4.59, 1.42, 53.7], [3.07, 5.88, 52.98], [3.07, 2.57, 53.09], [4.58, 3.74, 52.46], [4.58, 6.23, 50.68], [3.07, 4.05, 50.0], [3.07, 0.8, 49.92], [4.58, 1.9, 49.18], [4.58, 4.57, 47.71], [3.06, 2.35, 46.9], [3.07, 5.6, 46.9], [4.58, 0.15, 46.09], [4.58, 2.82, 44.61], [3.06, 0.61, 43.8], [3.07, 3.86, 43.8], [4.58, 4.9, 42.99], [4.58, 1.07, 41.52], [3.06, 5.36, 40.71], [3.07, 2.11, 40.71], [4.58, 3.15, 39.9], [4.58, 5.83, 38.42], [3.06, 3.61, 37.61], [3.07, 0.37, 37.61], [4.58, 1.41, 36.8], [4.59, 4.14, 35.32], [3.07, 1.86, 34.42], [3.08, 5.21, 34.57], [4.59, 6.31, 33.81], [4.65, 2.41, 32.25], [2.99, -0.34, 29.31], [3.14, 3.48, 31.47], [4.68, 4.65, 30.88], [4.59, 7.92, 53.7], [3.07, 12.38, 52.98], [3.07, 9.07, 53.09], [4.58, 10.24, 52.46], [4.58, 12.73, 50.68], [3.07, 10.55, 50.0], [3.07, 7.3, 49.92], [4.58, 8.39, 49.18], [4.58, 11.06, 47.71], [3.06, 8.85, 46.9], [3.07, 12.1, 46.9], [4.58, 6.64, 46.09], [4.58, 9.32, 44.61], [3.06, 7.11, 43.8], [3.07, 10.36, 43.8], [4.58, 11.4, 42.99], [4.58, 7.57, 41.52], [3.06, 11.86, 40.71], [3.07, 8.61, 40.71], [4.58, 9.65, 39.9], [4.58, 12.32, 38.42], [3.06, 10.11, 37.61], [3.07, 6.86, 37.61], [4.58, 7.9, 36.8], [4.55, 10.6, 35.25], [3.06, 8.48, 34.42], [3.04, 11.65, 34.44], [4.55, 12.67, 33.62], [4.58, 8.91, 31.74], [3.09, 6.63, 31.48], [3.06, 9.72, 30.68], [4.58, 10.4, 29.55], [1.55, 14.41, 53.7], [0.04, 18.88, 52.98], [0.03, 15.57, 53.09], [1.55, 16.74, 52.46], [1.55, 19.22, 50.68], [0.03, 17.05, 50.0], [0.03, 13.8, 49.92], [1.55, 14.89, 49.18], [1.55, 17.56, 47.71], [0.03, 15.35, 46.9], [0.03, 18.6, 46.9], [1.55, 13.14, 46.09], [1.55, 15.82, 44.61], [0.03, 13.6, 43.8], [0.03, 16.85, 43.8], [1.55, 17.89, 42.99], [1.55, 14.07, 41.52], [0.03, 18.36, 40.71], [0.03, 15.11, 40.71], [1.55, 16.15, 39.9], [1.55, 18.82, 38.42], [0.03, 16.61, 37.61], [0.03, 13.36, 37.61], [1.55, 14.4, 36.8], [1.56, 17.04, 35.39], [0.03, 14.88, 34.54], [0.03, 18.14, 34.67], [1.53, 19.25, 33.95], [1.58, 15.5, 32.38], [6.0, 13.18, 31.22], [0.05, 16.59, 31.71], [1.52, 17.68, 30.89], [1.55, 1.42, 53.7], [0.04, 5.88, 52.98], [0.03, 2.57, 53.09], [1.55, 3.74, 52.46], [1.55, 6.23, 50.68], [0.03, 4.05, 50.0], [0.03, 0.8, 49.92], [1.55, 1.9, 49.18], [1.55, 4.57, 47.71], [0.03, 2.35, 46.9], [0.03, 5.6, 46.9], [1.55, 0.15, 46.09], [1.55, 2.82, 44.61], [0.03, 0.61, 43.8], [0.03, 3.86, 43.8], [1.55, 4.9, 42.99], [1.55, 1.07, 41.52], [0.03, 5.36, 40.71], [0.03, 2.11, 40.71], [1.55, 3.15, 39.9], [1.55, 5.83, 38.42], [0.03, 3.61, 37.61], [0.03, 0.37, 37.61], [1.55, 1.41, 36.8], [1.56, 4.13, 35.31], [0.04, 1.91, 34.61], [0.04, 5.22, 34.57], [1.56, 6.3, 33.8], [1.63, 2.34, 32.15], [0.02, 0.22, 31.78], [0.11, 3.5, 31.58], [1.6, 4.6, 30.79], [1.55, 7.92, 53.7], [0.04, 12.38, 52.98], [0.03, 9.07, 53.09], [1.55, 10.24, 52.46], [1.55, 12.73, 50.68], [0.03, 10.55, 50.0], [0.03, 7.3, 49.92], [1.55, 8.39, 49.18], [1.55, 11.06, 47.71], [0.03, 8.85, 46.9], [0.03, 12.1, 46.9], [1.55, 6.64, 46.09], [1.55, 9.32, 44.61], [0.03, 7.11, 43.8], [0.03, 10.36, 43.8], [1.55, 11.4, 42.99], [1.55, 7.57, 41.52], [0.03, 11.86, 40.71], [0.03, 8.61, 40.71], [1.55, 9.65, 39.9], [1.55, 12.32, 38.42], [0.03, 10.11, 37.61], [0.03, 6.86, 37.61], [1.55, 7.9, 36.8], [1.52, 10.6, 35.25], [0.02, 8.47, 34.53], [0.0, 11.64, 34.44], [1.51, 12.67, 33.62], [1.55, 8.94, 31.76], [0.07, 6.68, 31.67], [0.02, 9.69, 30.66], [1.54, 10.44, 29.59]], "largest_force_eV_per_A": 0.061}, "notes_on_the_results": {"warnings": ["Ba₄Ta₂O₉'s bare levels, and so the dipole, are those of its partly filled plane, and may be far from a real surface's. So may the line-up, where the crystals hardly bond.", "The joined cell has rearranged, moving an atom of Ba in Ba₄Ta₂O₉ by 1.3 Å and an atom of K in KAuO₂ by 2.2 Å, and another search could end elsewhere.", "The crystals have begun to react or mix, and the values include that. These atoms have lost at least half of their shortest bonds to their own crystal, and are bonded to the other: 1 K of KAuO₂ (from O to O).", "Alone, the slab of Ba₄Ta₂O₉ has rearranged, moving an atom of Ba by 1.3 Å, much as in the joined cell. Its bare levels are that slab's, and the work is measured against it."]}, "run_times": ["structure search with the learned potential PET-MAD and D3 (342 atoms): 1,427 s on 16 vCPUs (AMD EPYC).", "r²SCAN+rVV10 potentials and edges of a bulk crystal in our DFT code, 2 runs (4 to 30 atoms): 5 to 9 s each on 16 vCPUs (AMD EPYC).", "HSE06 band edges of a bulk crystal in our DFT code (30 atoms): 21 s on 60 vCPUs (AMD EPYC).", "HSE06 band edges of a bulk crystal in our DFT code (4 atoms): 8 s on 16 vCPUs (Intel Xeon).", "r²SCAN+rVV10 relaxation of a slab in our DFT code, 2 runs (342 atoms): 2,225 to 3,718 s each on 60 vCPUs (AMD EPYC).", "r²SCAN+rVV10 single point of a slab in our DFT code (342 atoms): 793 s on 60 vCPUs (AMD EPYC).", "r²SCAN+rVV10 relaxation of a slab in our DFT code, 2 runs (150 to 192 atoms): 284 to 577 s each on 16 vCPUs (Intel Xeon).", "r²SCAN+rVV10 single point of a slab in our DFT code, 2 runs (150 to 192 atoms): 190 to 416 s each on 16 vCPUs (Intel Xeon)."]}